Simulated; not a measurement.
{"formula": "Ca2As2O7", "space_group": "P-1", "property": "orbital make-up of the electronic states", "method": {"name": "r²SCAN, with Löwdin's projections of the states", "program": "our DFT code", "known_error": "In our tests on 61 crystals, our DFT code and VASP agreed within 0.05 eV on a centre and 1 point on a share nine times in ten, but another choice of orbitals often changes a share by 10 to 60% of itself, and typically moves a centre by 0.1 eV, or by 0.3 for an early metal's d and 0.7 for a metal's p."}, "notes": ["Our DFT code projects the states on free atoms' orbitals, made orthogonal by Löwdin's method, and our own script averages over energy, so counts and shares are approximate.", "A shell's centre is the mean energy of the middle 80% of its filled states, over all its element's atoms, and its marks are the means around their 10% and 90% points. Its count includes its share of the bonds, so a formally empty shell has one too.", "What a shell has below the lowest energy that is counted, as in the 2s bands of N, O and F, is left out, so its count can be short.", "Energies are from the valence-band top, and states are counted down to −12 eV, or −17 for As 4s. A shell may have gaps between its marks, so its centre is a mean and needn't be a level. Weight in a distant band can pull a mark far out, and the centre too.", "The shares of the highest filled and the lowest empty state are means over any states that are degenerate with them. Those within 0.3 eV can differ, since a flatter band nearby can outweigh that state.", "The empty d shell of Ca is projected on for the shares, and not for the counts.", "The d shell of Ca is wide enough to take in part of the neighbours' states, so its weight in the filled states can be too high.", "The remaining notes are on the crystal's structure and ground state.", "The gap in r²SCAN is typically 20 to 30% too narrow, by our tests."], "caution": "Some of these results are doubtful; see the notes after them.", "values": {"filled_shells": {"As 4s": {"electrons_per_atom": 0.5, "centre_eV": -8.23, "lower_mark_eV": -9.4, "upper_mark_eV": -6.9}, "As 4p": {"electrons_per_atom": 1.2, "centre_eV": -4.47, "lower_mark_eV": -6.2, "upper_mark_eV": -2.8}, "O 2p": {"electrons_per_atom": 5.1, "centre_eV": -2.09, "lower_mark_eV": -5.4, "upper_mark_eV": -0.4}}, "shares_within_0.3_eV_of_the_valence_band_top_percent": {"O 2p": 97, "Ca 3d": 1, "the rest": 1}, "shares_within_0.3_eV_of_the_conduction_band_bottom_percent": {"As 4s": 24, "O 2p": 23, "As 4p": 1, "Ca 3d": 1, "the rest": 50}, "shares_of_the_highest_filled_state_percent": {"O 2p": 98, "the rest": 1}, "shares_of_the_lowest_empty_state_percent": {"As 4s": 23, "O 2p": 20, "Ca 3d": 1, "As 4p": 1, "the rest": 55}}, "structure": {"cell": {"a": 6.636, "b": 6.97, "c": 6.996, "alpha": 85.73, "beta": 63.06, "gamma": 82.4}, "sites": [["Ca", "2i", 0.2352, 0.4444, 0.241], ["Ca", "2i", 0.2445, 0.8441, 0.8423], ["As", "2i", 0.2319, 0.9373, 0.3537], ["As", "2i", 0.2975, 0.3376, 0.7416], ["O", "2i", 0.05, 0.9134, 0.6272], ["O", "2i", 0.1475, 0.1819, 0.9319], ["O", "2i", 0.16, 0.4487, 0.6063], ["O", "2i", 0.2495, 0.7773, 0.1807], ["O", "2i", 0.3603, 0.5085, 0.8614], ["O", "2i", 0.3781, 0.1281, 0.2586], ["O", "2i", 0.4539, 0.7911, 0.4351]], "relaxed_in": "r²SCAN", "starting_structure": "a guess, made by putting other elements into another crystal's structure, and relaxing or resizing it with learned potentials"}, "ground_state": {"method": "r²SCAN", "program": "our DFT code", "energy_above_hull_meV_per_atom": 0, "magnetic_order": "none"}, "notes_on_the_results": {"notes": ["The rest of the states lies in shells that aren't named, such as most elements' outer s, or in no orbital, as between the atoms. At the conduction-band bottom it is so large that the named shells are a poor description. Most metals' empty p shells aren't projected on, so their neighbours' counts and shares take in part of that weight."]}, "run_times": {"this_property": ["Our DFT code, r²SCAN single point with density of states, 2 runs (22 atoms, 80 k-points, 720-point k-mesh for the density of states): 55 to 69 s each on 16 vCPUs (AMD EPYC).", "Of these, the runs added for the analysis of the shells (methods run: r²SCAN) used 18 vCPU-minutes.", "Of these, the runs added for the analysis of the band edges (methods run: r²SCAN) used 15 vCPU-minutes.", "A calculation may also rest on runs that weren't added for it."]}}